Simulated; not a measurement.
{"formula": "Sr5Sb3F", "space_group": "I4/mcm", "property": "band gap", "method": {"name": "HSE06, without phonons or spin–orbit coupling, but for the values that name the coupling", "program": "dft", "known_error": "In our tests on 150 semiconductors to which it gave 1 to 4 eV, HSE06 missed the measured gap by 0.3 eV on average, and was up to about 1 eV too narrow in ionic ones."}, "notes": ["The change that spin–orbit coupling makes to the gap is from HSE06 made self-consistent with it.", "In our tests on 16 gaps under 4 eV, HSE06 with the coupling was 0.2 eV narrower than measured on average, and it can be 1 eV narrower in an ionic crystal.", "Coordinates of k are in the reciprocal axes of the conventional cell."], "structure": {"cell": {"a": 8.93, "c": 14.608}, "sites": [["Sr", "4c", 0, 0, 0], ["Sr", "16l", 0.1497, 0.6497, 0.1412], ["Sb", "4a", 0, 0, 0.25], ["Sb", "8h", 0.3454, 0.8454, 0], ["F", "4b", 0, 0.5, 0.25]], "relaxed_in": "r²SCAN+rVV10", "starting_structure": "a guess, made by putting other elements into another crystal's structure, and relaxing or resizing it with learned potentials"}, "values": {"band_gap_eV": 1.18, "gap_type": "indirect", "valence_top_at": "Γ", "conduction_bottom_at": "zone-boundary point k = (0.5, 0.5, 0)", "least_direct_gap_eV": 1.25, "least_direct_gap_at": "Γ", "band_gap_with_spin_orbit_eV": 0.99, "least_direct_gap_with_spin_orbit_eV": 1.06}, "ground_state": {"method": "r²SCAN+rVV10", "program": "dft", "energy_above_hull_meV_per_atom": 0, "band_gap_eV": 0.96, "band_gap_with_spin_orbit_eV": 0.79, "magnetic_order": "none"}, "run_times": {"this_property": ["HSE06 single point with band energies (18 atoms, 3×3×3 k-mesh, bands at 5 k-points): 62 s on 16 vCPUs (AMD EPYC).", "HSE06 single point (18 atoms, 2×2×2 k-mesh): 14 s on 16 vCPUs (AMD EPYC).", "HSE06+SOC single point (18 atoms, 2×2×2 k-mesh): 86 s on 16 vCPUs (AMD EPYC).", "Together these used 43 vCPU-minutes."]}}